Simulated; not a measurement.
{"film": "amorphous In–Ga oxide (In:Ga = 3:1)", "defect": "an oxygen vacancy", "series": "Oxygen vacancies in amorphous In–Ga oxide (In:Ga = 3:1), from site to site", "method": "Plane-wave PAW DFT in our DFT code, at the one k-point (¼, ¼, ¼) and at the film's own fixed lattice. r²SCAN found the structures, with the middle of a smooth cutoff at 330 eV in the searches and then at 540 eV. HSE06, DD-PBE0 and HISS are single points at those structures, at 510 eV. DD-PBE0 has 1/ε∞ = 0.255 of exact exchange, by the film's calculated ε∞, and HISS is a double range-separated hybrid. An even number of electrons was relaxed without spin, and then tested for a lower magnetic state in r²SCAN, but in the hybrids only at saddles with a narrow gap. \"HSE06, relaxed\" is no single point, but has each structure converged again in HSE06. At each charge DFT relaxed starting structures about the site, and for a full shell that stayed there a learned potential proposed more. The lowest form at the site was taken, which needn't be the lowest in the cell. Where hops were searched, it then settled, step by step, into any lower minimum that it reaches with its electrons kept, either over less than 0.2 eV or, if that minimum is no hop away, by a way no higher than its lowest hop. Values are for the settled form unless they say otherwise. A vacancy lies at that O site of the perfect film which is left over when all O are matched to those by the least movement, so it can move while trapped electrons stay on some of the same metals. An ionised one often settles at another site, and its main level then includes that move. Annealing, which wasn't done, would let an ionised one find lower sites and the glass close up further about it, and so raise its levels. A hop moves an O or H by over 1.5 Å to another site, or changes what an H is bonded to. It keeps any trapped electrons at every minimum and saddle on its way, and in r²SCAN has a barrier back of at least 0.15 eV. Its barrier is r²SCAN's highest saddle over the start, with no zero-point energy or correction for images. Where it has several, those within 0.1 eV of that one were tested too, and some lower ones, as where its prefactor is large. Its rate adds the waiting time over any of them that lengthens the wait by a quarter or more in some method. An untested one may still be the slowest. A rate is along that one way, and counts no time in any minimum but the start. A hop's end may fall further. A single hop may be undone, so these aren't the activation energies of diffusion. Climbing-image nudged elastic bands (NEBs) ran towards the likeliest neighbouring minima. A saddle was sought at each hump, and any that converged was relaxed down both sides, until saddles, or NEBs with no hump, joined the two ends, or a few rounds had run. The lowest hops found are given, with each sort of end in turn. Rates are from harmonic transition-state theory with quantum modes and no thermal expansion, times Skodje and Truhlar's tunnelling factor for a parabolic barrier. A prefactor is one saddle's rate divided by exp(−barrier/kT), so it includes the zero-point energy, which the barrier leaves out. Every method's rate has r²SCAN's prefactor, in which any other mode within 15 cm⁻¹ of zero counts as 15. The modes are the whole cell's, at the lower cutoff. Structures and charges are r²SCAN's. In, Ga and Zn count as bonded to O within 2.65, 2.35 and 2.5 Å, and to H within 2.45, 2.2 and 2.25. A bond to O is broken or made if it passes that by 0.15 Å on both sides. Coordinates are in Å from the O, the vacant site, the H or the middle of two H.", "film's_making": "The film is modelled by 8 cubic, periodic and stoichiometric cells of 180 atoms, with no surface and no hydrogen of their own. A learned potential cooled each from a melt, at 10 K/ps from 1,900 to 700 K, at no pressure. r²SCAN relaxed the cells to zero pressure, though a cube keeps a shear stress of about 1 GPa, and aged them: it put a vacancy (neutral, and +2) or a proton at each O, or a hydride beside each metal atom, relaxed, undid that and relaxed again, and kept any form that was over 0.04 eV lower with no O–O or metal–metal bond. A wider search can still find lower ones. A sputtered or ALD film isn't made so, and its structure may differ.", "known_errors": "At 34 sites r²SCAN's search was repeated with twice the effort and another seed. Of their 50 lowest barriers, 37 stayed within 0.05 eV. The rest moved by a median of 24%, and three several-fold, mostly as the defect began in another form. At the full cutoff and with opposite finite differences, 12 hops' r²SCAN prefactors moved by 0.08 of a decade (root mean square; 20%), but the harmonic approximation itself wasn't tested. Converged again in cells eight times as large, in r²SCAN at the lower cutoff, 61 barriers moved by 0.10 eV (root mean square; 12% of their mean), and most where the defect rearranges the film widely. Nine more had saddles whose filled level lay over r²SCAN's conduction edge or within 0.3 eV of it, and at least four of those ionised. Even with their electrons kept at the defect, the nine fell by 25% on average (17% in HSE06 at those structures), and two by over 75%. At the same structures, 31 r²SCAN barriers differed in VASP by 0.05 eV (root mean square; 6%). Against the RPA at the same structures, 36 barriers of defects with H were on average 12% lower in r²SCAN, and 7 to 8% in HSE06 and DD-PBE0, while HISS's scattered by 12%. For 24 of bare vacancies, the root mean square difference was 5% in HSE06 and DD-PBE0, 10% in r²SCAN and 14% in HISS. ", "lab_check": "We found no measured barrier or rate that is known to be this defect's, so these values are unchecked. Models of films' anneals and transistors' drift that were built on like calculations have missed their tests against measurements.", "cell": {"atoms": "In54 Ga18 O108", "side_Å": 13.28, "film's_density_g/cm³": 6.51}, "site": "cell 6, site 172 (In3Ga), an O that was chosen at random, apart from its cell's others", "charges": [{"charge": "+2", "start": {"vacant_O_site_in_the_perfect_film": {"its_metals_(and_how_many_O_each_has)": "Ga at 1.97 Å (6 O), In at 2.12 Å (6 O), In at 2.19 Å (6 O), In at 2.32 Å (6 O)", "Bader_charge_e": -1.3, "electron's_potential_energy_over_the_mean_at_O_eV": 0.42}}, "search": "14 relaxations at neighbouring places, 37 NEBs and 40 saddles, after pooling with another search in this cell", "hops": [{"hop": "the vacancy moves", "saddles_on_the_way": 4, "film's_change": {"furthest_move": "O by 2.01 Å", "move_over_0.5_Å": "13 O and 1 In", "bonds_broken": "9 In–O", "bonds_made": "11 In–O and 4 Ga–O"}, "saddle": {"its_unstable_mode_moves_most": "O", "moving_O's_metals": "In at 2.14 Å (5 O), In at 2.18 Å (6 O), In at 2.41 Å (6 O)", "atoms_within_3.5_Å_of_the_moving_O_xyz": "O 0.00 0.00 0.00; In 0.33 1.98 0.75; In -2.12 -0.22 0.46; In 2.25 -0.21 -0.86; O 1.82 1.86 -0.59; In -0.62 -0.85 -2.47; O -1.72 -1.94 -0.94; O -1.57 1.60 1.65; O 1.78 -2.21 -0.50; In 0.25 -0.85 2.74; O -1.59 -1.38 2.11; O 1.41 -0.49 -2.94; O -2.88 1.46 -0.85; In 0.08 -3.33 -0.81; O -0.91 3.26 -0.60; Ga -1.64 2.29 -2.05; O -1.04 1.03 -3.17", "imaginary_wavenumber_cm⁻¹": 137}, "end": {"metals_about_the_emptied_site": "In3"}, "end_over_the_start_eV": {"r²SCAN": 0.39, "HSE06": 0.55, "DD-PBE0": 0.57, "HISS": 0.88}, "barrier_eV": {"r²SCAN": 0.72, "HSE06": 0.79, "DD-PBE0": 0.8, "HISS": 0.94, "HSE06, relaxed": 0.78}, "barrier's_range_across_methods": {"eV": 0.22, "percent_of_their_mean": 27}, "zero-point_change_eV": -0.05, "rates": {"100 °C": {"prefactor_THz": 38.0, "log10_of_the_rate_per_second": {"r²SCAN": 3.8, "HSE06": 3.0, "DD-PBE0": 2.8, "HISS": 0.9, "HSE06, relaxed": 3.1}, "range_in_decades": 3.0}, "250 °C": {"prefactor_THz": 33.0, "log10_of_the_rate_per_second": {"r²SCAN": 6.6, "HSE06": 5.9, "DD-PBE0": 5.8, "HISS": 4.4, "HSE06, relaxed": 6.0}, "range_in_decades": 2.1}, "400 °C": {"prefactor_THz": 31.0, "log10_of_the_rate_per_second": {"r²SCAN": 8.1, "HSE06": 7.6, "DD-PBE0": 7.5, "HISS": 6.4, "HSE06, relaxed": 7.7}, "range_in_decades": 1.7}}, "notes": ["At the end, relaxing in HSE06 led to another structure, with a move of 0.7 Å, so that has no value."]}, {"hop": "the vacancy moves", "saddles_on_the_way": 4, "film's_change": {"furthest_move": "O by 1.98 Å", "move_over_0.5_Å": "15 O and 1 Ga", "bonds_broken": "7 In–O and 2 Ga–O", "bonds_made": "10 In–O and 3 Ga–O"}, "saddle": {"its_unstable_mode_moves_most": "O", "moving_O's_metals": "Ga at 1.87 Å (5 O), In at 2.04 Å (5 O), In at 2.19 Å (6 O)", "atoms_within_3.5_Å_of_the_moving_O_xyz": "O 0.00 0.00 0.00; Ga 0.34 1.56 -0.97; In -0.34 -0.98 1.75; In 1.14 -1.43 -1.19; O 0.55 0.27 -2.41; Ga -2.49 0.17 -0.83; O 0.23 -2.74 0.41; O -2.39 -1.45 0.01; O 0.71 2.64 0.63; O -1.46 2.07 -1.28; O 0.23 0.92 2.78; In 2.14 1.40 1.99; O 2.58 -0.65 1.90; O -0.42 -2.30 -2.36", "imaginary_wavenumber_cm⁻¹": 135}, "end": {"metals_about_the_emptied_site": "Ga4"}, "end_over_the_start_eV": {"r²SCAN": 0.55, "HSE06": 0.77, "DD-PBE0": 0.77, "HISS": 1.02}, "barrier_eV": {"r²SCAN": 0.96, "HSE06": 1.24, "DD-PBE0": 1.25, "HISS": 1.61, "HSE06, relaxed": 1.24}, "barrier's_range_across_methods": {"eV": 0.65, "percent_of_their_mean": 52}, "zero-point_change_eV": -0.1, "rates": {"100 °C": {"prefactor_THz": 260.0, "log10_of_the_rate_per_second": {"r²SCAN": 1.4, "HSE06": -2.3, "DD-PBE0": -2.5, "HISS": -7.4, "HSE06, relaxed": -2.4}, "range_in_decades": 8.8}, "250 °C": {"prefactor_THz": 170.0, "log10_of_the_rate_per_second": {"r²SCAN": 5.0, "HSE06": 2.3, "DD-PBE0": 2.2, "HISS": -1.3, "HSE06, relaxed": 2.3}, "range_in_decades": 6.3}, "400 °C": {"prefactor_THz": 150.0, "log10_of_the_rate_per_second": {"r²SCAN": 7.0, "HSE06": 4.9, "DD-PBE0": 4.8, "HISS": 2.1, "HSE06, relaxed": 4.9}, "range_in_decades": 4.9}}, "notes": ["At the end, relaxing in HSE06 led to another structure, with a move of 0.9 Å, so that has no value."]}, {"hop": "the vacancy moves", "saddles_on_the_way": 5, "film's_change": {"furthest_move": "O by 1.68 Å", "move_over_0.5_Å": "17 O and 3 In", "bonds_broken": "11 In–O and 1 Ga–O", "bonds_made": "12 In–O and 4 Ga–O"}, "saddle": {"its_unstable_mode_moves_most": "O", "moving_O's_metals": "In at 2.05 Å (5 O), In at 2.08 Å (6 O), In at 2.62 Å (6 O)", "atoms_within_3.5_Å_of_the_moving_O_xyz": "O 0.00 0.00 0.00; In 0.67 1.81 -0.70; In -1.48 -1.20 -0.84; In 1.98 -1.31 -1.11; O 2.62 0.63 -0.80; O -1.45 2.40 -0.78; O 0.36 -2.63 -1.40; O 1.72 -2.12 1.25; In -1.33 1.05 2.51; O -1.08 -0.62 -2.90; O -1.73 -2.58 0.80; O -0.71 -0.84 3.05; O 2.06 2.64 0.80; O -3.30 0.16 -1.13; Ga 3.19 1.03 0.97", "imaginary_wavenumber_cm⁻¹": 130}, "end": {"metals_about_the_emptied_site": "In4"}, "end_over_the_start_eV": {"r²SCAN": 0.36, "HSE06": 0.82, "DD-PBE0": 0.84, "HISS": 1.46}, "barrier_eV": {"r²SCAN": 0.99, "HSE06": 1.4, "DD-PBE0": 1.42, "HISS": 1.99, "HSE06, relaxed": 1.39}, "barrier's_range_across_methods": {"eV": 1.0, "percent_of_their_mean": 70}, "zero-point_change_eV": -0.17, "rates": {"100 °C": {"prefactor_THz": 27000.0, "log10_of_the_rate_per_second": {"r²SCAN": 3.0, "HSE06": -2.5, "DD-PBE0": -2.8, "HISS": -10.5, "HSE06, relaxed": -2.3}, "range_in_decades": 13.5}, "250 °C": {"prefactor_THz": 13000.0, "log10_of_the_rate_per_second": {"r²SCAN": 6.5, "HSE06": 2.6, "DD-PBE0": 2.4, "HISS": -3.1, "HSE06, relaxed": 2.8}, "range_in_decades": 9.6}, "400 °C": {"prefactor_THz": 9300.0, "log10_of_the_rate_per_second": {"r²SCAN": 8.5, "HSE06": 5.5, "DD-PBE0": 5.3, "HISS": 1.0, "HSE06, relaxed": 5.6}, "range_in_decades": 7.5}}, "notes": ["At the end, relaxing in HSE06 led to another structure, with a move of 0.6 Å, so that has no value.", "Its prefactor is unusually large, as the modes are much softer at the saddle. The harmonic rate may be too high, or another of its saddles may limit it."]}], "notes": ["The search also has a saddle that r²SCAN converged from a structure to which HSE06 had carried a higher one."]}], "note_on_the_runs": "A run of rough relaxations has up to four, with the time of all and the steps of the longest.", "run_times": ["rough r²SCAN relaxations of a search, in our DFT code, 4 runs (179 atoms): 181 to 418 s each on 8 vCPUs (AMD EPYC).", "rough r²SCAN bands, with their saddles and descents, in our DFT code, 37 runs (179 atoms): 202 to 3,493 s each on 8 vCPUs (AMD EPYC, AMD EPYC 9755, Intel Xeon).", "r²SCAN saddle search and single point, in our DFT code, 5 runs (179 atoms): 222 to 405 s each on 8 vCPUs (AMD EPYC, Intel Xeon).", "HSE06 saddle search and single point, in our DFT code, 2 runs (179 atoms): 38 to 74 s each on one H200.", "a rough r²SCAN saddle and its descents, in our DFT code, 4 runs (179 atoms): 506 to 3,616 s each on 4 vCPUs (AMD EPYC, AMD EPYC 9755, Intel Xeon).", "single points in HSE06, DD-PBE0, HISS, with the search for lower states, in our DFT code, 4 runs (179 atoms): 39 to 56 s each on one H100.", "HSE06 saddle search and single point, in our DFT code, 2 runs (179 atoms): 30 to 36 s each on one H100.", "r²SCAN relaxation and single point, in our DFT code, 3 runs (179 atoms): 258 to 438 s each on 8 vCPUs (AMD EPYC, AMD EPYC 9755, Intel Xeon).", "HSE06 relaxation and single point, in our DFT code, 2 runs (179 atoms): 23 to 24 s each on one H100.", "the whole cell's rough r²SCAN force constants, by finite differences, in our DFT code, 4 runs (179 atoms): 194 to 208 s each on one H100.", "single points in HSE06, DD-PBE0, HISS, with the search for lower states, in our DFT code, 2 runs (179 atoms): 38 to 42 s each on one H200.", "HSE06 relaxation and single point, in our DFT code (179 atoms): 22 s on one H200.", "the whole cell's rough r²SCAN force constants, by finite differences, in our DFT code (179 atoms): 176 s on one H200.", "single points in r²SCAN, HSE06, DD-PBE0, HISS, with the search for lower states, in our DFT code, 2 runs (179 atoms): 41 s each on one H100."]}